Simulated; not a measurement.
{"series": "The size of Al on a site of C in crystals with a gap, at the charge -1", "what_changes": "the host", "about": "These values are gathered from the members' own records, and the series may have further members that aren't given here. A pair of members is compared in the methods that have both. The methods disagree on it if two put it in opposite orders, each by more than any stated margin, and it's otherwise too close to tell if one is within that margin. Signs are counted likewise. A percentage is null where the mean size is within the margin. Agreement between methods doesn't show that they're right.", "quantities": [{"quantity": "the relaxation volume with the Fermi level tied to the valence band's edge, in Å³", "methods_and_checks": ["Plane-wave PAW DFT, from supercells' stresses, with each method on its own lattice. Against measurements, and as a share of their mean size, HSE06 missed the volumes of 12 dopants in Si, Ge, GaAs and diamond by 20% on average, the pressure shifts of 16 levels in Si, Ge, GaAs and InP by 19%, and the traceless dipoles of 6 defects in Si and diamond by 26%, with every clear sign right. Most of those levels' shifts are largely the band's own. No other host was checked, and so no oxide or nitride."], "members": [{"member": "4H-SiC", "note": "The search met a lower arrangement of the same atoms, as another defect or with the host rebuilt, so this one is only metastable.", "HSE06": 19.7, "DD-r²SCAN": 20.0, "r²SCAN": 20.1}, {"member": "diamond", "HSE06": 10.1, "DD-r²SCAN": 10.2, "r²SCAN": 10.3}], "agreement": {"margin": 0.7, "all methods": {"on_each_member's_sign": {"agree": 2, "disagree": 0}, "on_each_pair's_order": {"agree": 1, "disagree": 0}}, "DD-r²SCAN against HSE06": {"on_each_member's_sign": {"agree": 2, "disagree": 0}, "on_each_pair's_order": {"agree": 1, "disagree": 0}, "mean_difference": 0.2, "mean_absolute_difference_as_percent_of_the_mean_size": 1.3, "mean_absolute_difference_in_changes_between_members_as_percent_of_their_mean_size": 2.1}, "r²SCAN against HSE06": {"on_each_member's_sign": {"agree": 2, "disagree": 0}, "on_each_pair's_order": {"agree": 1, "disagree": 0}, "mean_difference": 0.3, "mean_absolute_difference_as_percent_of_the_mean_size": 2.0, "mean_absolute_difference_in_changes_between_members_as_percent_of_their_mean_size": 2.1}}}]}